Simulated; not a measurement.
{"series": "Wet etching by HO₂⁻, as an oxidant, with 3 further water molecules: Si–SiH₃, with SiH₃ or OSiH₃ on the centre", "what_changes": "the number of OSiH₃ groups on the centre", "about": "These values are gathered from the members' own records, and the series may have further members that aren't given here. A pair of members is compared in the methods that have both. The methods disagree on it if two put it in opposite orders, each by more than any stated margin, and it's otherwise too close to tell if one is within that margin. Signs are counted likewise. A percentage is null where the mean size is within the margin. Agreement between methods doesn't show that they're right.", "quantities": [{"quantity": "the free-energy barrier at 25 °C, in kJ/mol, as the largest rise from the separate reactants, their complex or an intermediate", "methods_and_checks": ["Each cluster is a free molecule, whose name gives the bond that breaks after a dash, or as atoms 1 and 2 of its SMILES, and one step's rate isn't a film's etch rate. The functionals' values are def2-TZVPD single points by PySCF 2.15.1, in SMD water unless another continuum is named, on B3LYP-D4's structures, which a learned potential proposed, and with B3LYP-D4's vibrations. Any CCSD(T) is Psi4 1.11's DLPNO, with MP2's correction to the basis limit and ωB97M-V's solvation. The separate reactants are the cluster alone, and the etchant with its waters, each at 1 mol/L but for water, which is pure. Every method's barrier is along the path whose top is the lowest found by ωB97M-V, though it may start from a minimum beside that path, and every method's highest free energy is on that same path, which needn't be the lowest by the other methods. These calculations missed their check against measurements. ωB97M-V's barriers are 13 kJ/mol (17%) off on average for molecules in water, and order 49 of 53 clearly different pairs rightly, but its differences are about as far off as the measured ones are large. Against films' etch rates it's 27 kJ/mol (30%) off for Si, Ge and their compounds, and 44 (54%) too low for metals' oxides. It orders only 24 of 35 clear pairs of films rightly, and wrongly makes nitride faster than silica in dilute HF, and Ge slower than Si in H₂O₂.", "In our oxidations by peroxides, ωB97M-V is on average 14 kJ/mol (about 12% of the barrier) above CCSD(T) at 100 highest saddles whose O–O is over 1.7 Å, by up to 49, but on average level with it at 292 shorter ones. So a barrier with a long O–O is probably too high, and its choice between two mechanisms with unlike O–O lengths is unreliable.", "The products' complex is the lowest oxidised form that was found, which may lie further steps beyond the last saddle."], "members": [{"member": "Si(SiH₃)₃–SiH₃", "note": "Oxidation in several steps. Its record lists a doubt.", "ωB97M-V": 50.7, "PBE0-D3(BJ)": 60.2, "LC-ωPBE-D3(BJ)": 86.1, "ωB97M-V in C-PCM": 44.5}, {"member": "Si(OSiH₃)(SiH₃)₂–SiH₃", "note": "Oxidation in several steps.", "ωB97M-V": 34.0, "PBE0-D3(BJ)": 39.8, "r²SCAN-D4": 33.3, "LC-ωPBE-D3(BJ)": 50.2, "ωB97M-V in C-PCM": 33.4}, {"member": "Si(OSiH₃)₂(SiH₃)–SiH₃", "note": "Oxidation in several steps. Its record lists a doubt.", "ωB97M-V": 36.9, "PBE0-D3(BJ)": 42.1, "r²SCAN-D4": 34.5, "LC-ωPBE-D3(BJ)": 50.5, "ωB97M-V in C-PCM": 33.6}, {"member": "Si(OSiH₃)₃–SiH₃", "note": "Oxidation in several steps. Its record lists a doubt.", "ωB97M-V": 49.8, "PBE0-D3(BJ)": 52.9, "r²SCAN-D4": 46.0, "LC-ωPBE-D3(BJ)": 69.5, "ωB97M-V in C-PCM": 50.4}]}, {"quantity": "the path's highest free energy above the separate reactants at 25 °C, in kJ/mol", "methods_and_checks": ["Each cluster is a free molecule, whose name gives the bond that breaks after a dash, or as atoms 1 and 2 of its SMILES, and one step's rate isn't a film's etch rate. The functionals' values are def2-TZVPD single points by PySCF 2.15.1, in SMD water unless another continuum is named, on B3LYP-D4's structures, which a learned potential proposed, and with B3LYP-D4's vibrations. Any CCSD(T) is Psi4 1.11's DLPNO, with MP2's correction to the basis limit and ωB97M-V's solvation. The separate reactants are the cluster alone, and the etchant with its waters, each at 1 mol/L but for water, which is pure. Every method's barrier is along the path whose top is the lowest found by ωB97M-V, though it may start from a minimum beside that path, and every method's highest free energy is on that same path, which needn't be the lowest by the other methods. These calculations missed their check against measurements. ωB97M-V's barriers are 13 kJ/mol (17%) off on average for molecules in water, and order 49 of 53 clearly different pairs rightly, but its differences are about as far off as the measured ones are large. Against films' etch rates it's 27 kJ/mol (30%) off for Si, Ge and their compounds, and 44 (54%) too low for metals' oxides. It orders only 24 of 35 clear pairs of films rightly, and wrongly makes nitride faster than silica in dilute HF, and Ge slower than Si in H₂O₂.", "In our oxidations by peroxides, ωB97M-V is on average 14 kJ/mol (about 12% of the barrier) above CCSD(T) at 100 highest saddles whose O–O is over 1.7 Å, by up to 49, but on average level with it at 292 shorter ones. So a barrier with a long O–O is probably too high, and its choice between two mechanisms with unlike O–O lengths is unreliable.", "The products' complex is the lowest oxidised form that was found, which may lie further steps beyond the last saddle."], "members": [{"member": "Si(SiH₃)₃–SiH₃", "ωB97M-V": 50.7, "PBE0-D3(BJ)": 60.2, "LC-ωPBE-D3(BJ)": 86.1, "ωB97M-V in C-PCM": 44.5}, {"member": "Si(OSiH₃)(SiH₃)₂–SiH₃", "ωB97M-V": 34.0, "PBE0-D3(BJ)": 39.8, "r²SCAN-D4": 33.3, "LC-ωPBE-D3(BJ)": 50.2, "ωB97M-V in C-PCM": 33.4}, {"member": "Si(OSiH₃)₂(SiH₃)–SiH₃", "ωB97M-V": 36.9, "PBE0-D3(BJ)": 42.1, "r²SCAN-D4": 34.5, "LC-ωPBE-D3(BJ)": 50.5, "ωB97M-V in C-PCM": 33.6}, {"member": "Si(OSiH₃)₃–SiH₃", "ωB97M-V": 49.8, "PBE0-D3(BJ)": 52.9, "r²SCAN-D4": 46.0, "LC-ωPBE-D3(BJ)": 69.5, "ωB97M-V in C-PCM": 50.4}]}]}